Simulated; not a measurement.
{"material": "amorphous Sb₂₁Ge₈Si₆Se₆₅", "family": "chalcogenide glasses", "design": {"Ge": 8, "As": 0, "Sb": 21, "Si": 6, "Ga": 0, "chalcogens": {"Se": 100}}, "nominal_atomic_percent": {"Sb": 21, "Ge": 8, "Si": 6, "Se": 65.0}, "method": "One small cell of this glass. Two learned potentials were used, both NEPs fitted to r²SCAN-D3. The second is the first, fitted further with 1,739 structures of Sb with S, Se or Te. The second quenched this cell from the melt, at the density of its own larger glasses. The first's quench, which is also among the runs, only gave the glass's own record its density. r²SCAN-D3 in the DFT code relaxed the atoms without spin, with the volume held, and HSE06 was run on the result. A gap lies between a cell's highest filled and lowest empty levels at Γ. The gap without tail states leaves about four orbitals per hundred atoms out of each band. The formation energy is from the elements' crystals, with no correction. The quench is many orders of magnitude faster than any real melt's, and the glass has no hydrogen or pores, so a deposited film may be denser or lighter. This composition may crystallise or unmix when it is really melted. The potentials' structures are approximate, which can leave the gaps a little too narrow, and the second's haven't been compared with measurements.", "check_against_measurements": "None of these values has been checked against measurements.", "atoms_in_the_cell": {"Ge": 6, "Sb": 16, "Se": 50, "Si": 5}, "shows_crystalline_order": false, "formation_energy_ev_per_atom": -0.229, "r2scan_gap_ev": null, "r2scan_gap_without_tail_states_ev": 1.796, "hse06_gap_ev": null, "hse06_gap_without_tail_states_ev": 2.28, "relaxation": {"converged": true, "largest_force_left_ev_per_angstrom": 0.027}, "structure_from_the_learned_potential": {"cubic_cell_side_angstrom": 13.433, "positions_angstrom": {"Ge": [[8.365, 3.972, 6.798], [7.22, 11.352, 4.687], [0.917, 9.656, 1.626], [6.835, 12.865, 1.123], [7.089, 9.085, 1.73], [4.269, 10.959, 2.779]], "Sb": [[11.845, 7.565, 1.737], [11.419, 3.411, 1.373], [10.134, 5.953, 8.863], [8.117, 2.216, 11.005], [6.641, 8.661, 10.512], [3.843, 3.792, 10.904], [8.279, 5.98, 1.299], [5.789, 6.54, 7.68], [10.247, 12.19, 12.367], [12.508, 9.363, 5.313], [4.61, 5.306, 2.441], [2.959, 8.628, 9.131], [13.019, 11.092, 10.206], [9.432, 12.985, 6.538], [1.911, 12.69, 13.047], [1.669, 3.131, 4.077]], "Se": [[12.403, 5.501, 11.85], [4.752, 13.225, 2.195], [12.893, 13.057, 11.999], [4.817, 9.396, 1.085], [9.906, 0.447, 10.445], [0.591, 7.813, 10.058], [11.325, 7.295, 4.252], [1.94, 10.957, 3.322], [10.913, 12.807, 4.405], [12.476, 2.208, 6.474], [9.187, 2.826, 4.862], [7.277, 7.341, 3.327], [7.934, 1.581, 0.953], [11.4, 8.982, 7.666], [0.522, 0.863, 3.29], [0.441, 12.323, 6.589], [12.209, 12.731, 8.261], [10.74, 10.11, 10.897], [3.557, 5.599, 5.129], [12.451, 5.448, 7.772], [4.704, 1.967, 12.753], [3.061, 3.284, 1.919], [6.268, 3.66, 3.619], [1.735, 10.108, 12.881], [10.513, 4.146, 12.458], [5.888, 9.201, 8.068], [10.187, 1.072, 1.374], [6.131, 5.182, 0.16], [6.003, 3.507, 7.313], [0.224, 2.541, 0.357], [8.792, 10.473, 6.221], [11.408, 3.583, 4.87], [8.213, 11.21, 2.392], [9.53, 3.311, 8.817], [8.86, 6.283, 6.587], [7.203, 0.199, 5.245], [6.899, 6.104, 10.046], [6.552, 12.027, 12.324], [1.449, 2.901, 10.358], [0.991, 7.309, 1.915], [12.023, 10.164, 1.673], [3.358, 6.113, 8.606], [8.49, 8.258, 13.407], [1.168, 8.099, 6.272], [2.605, 5.33, 12.619], [3.187, 12.66, 10.757], [6.263, 0.941, 9.583], [3.466, 1.9, 5.476], [5.149, 10.257, 4.875], [4.231, 8.494, 11.398]], "Si": [[0.748, 4.07, 12.182], [4.809, 3.729, 5.333], [13.165, 7.586, 7.955], [5.145, 0.181, 11.418], [12.804, 0.373, 5.168]]}}, "structure_relaxed_by_dft": {"cubic_cell_side_angstrom": 13.433, "positions_angstrom": {"Ge": [[8.455, 4.289, 6.474], [7.055, 11.427, 5.126], [1.14, 9.603, 1.453], [7.106, 13.044, 1.628], [7.184, 8.79, 2.329], [4.3, 10.82, 2.958]], "Sb": [[12.103, 7.384, 1.73], [11.33, 3.614, 1.111], [10.435, 5.998, 8.658], [8.133, 2.562, 10.99], [6.605, 7.771, 11.328], [3.651, 3.456, 10.667], [8.203, 5.747, 1.479], [5.928, 6.832, 7.698], [9.658, 12.407, 12.344], [12.625, 9.378, 5.254], [4.209, 5.338, 2.391], [3.26, 8.62, 9.53], [12.583, 10.968, 10.011], [9.348, 13.425, 6.401], [1.987, 12.743, 12.806], [1.553, 3.151, 4.361]], "Se": [[12.412, 5.424, 11.564], [4.687, 13.009, 2.217], [12.937, 12.707, 11.95], [5.038, 9.188, 1.377], [10.078, 0.893, 10.696], [0.622, 7.873, 10.164], [11.641, 7.166, 4.226], [1.946, 10.783, 3.348], [10.849, 12.799, 4.351], [12.236, 2.154, 6.441], [9.166, 3.15, 4.498], [7.02, 6.837, 3.624], [7.769, 2.228, 0.266], [11.505, 8.969, 7.62], [0.603, 0.866, 3.366], [0.391, 12.448, 6.685], [12.099, 12.954, 8.27], [10.092, 10.513, 10.598], [3.607, 5.564, 4.968], [12.772, 5.507, 7.613], [4.561, 1.919, 12.739], [2.355, 3.556, 1.952], [5.957, 3.469, 3.134], [2.313, 10.202, 12.954], [10.309, 4.555, 12.343], [6.045, 9.149, 8.903], [9.793, 1.488, 1.25], [6.352, 5.561, 13.196], [6.212, 3.636, 7.01], [13.161, 2.236, 13.368], [8.49, 11.0, 6.924], [11.449, 3.631, 4.773], [8.184, 10.819, 3.057], [9.708, 3.467, 8.328], [9.069, 6.568, 6.508], [7.106, 0.329, 4.984], [6.938, 5.679, 9.819], [6.843, 12.102, 12.553], [1.312, 2.384, 10.141], [1.328, 7.273, 1.663], [12.234, 9.96, 1.425], [3.411, 6.312, 8.337], [8.875, 8.2, 0.766], [1.351, 8.395, 6.359], [2.354, 4.974, 12.318], [3.572, 12.403, 10.722], [6.392, 0.982, 9.637], [3.516, 1.925, 5.597], [4.996, 10.31, 5.202], [4.09, 7.672, 11.789]], "Si": [[0.534, 3.697, 11.836], [4.874, 3.666, 5.137], [13.399, 7.654, 8.017], [5.358, 0.205, 11.464], [12.748, 0.343, 5.123]]}}, "notes_on_the_results": {"why_null": "Values of r2scan_gap_ev and hse06_gap_ev that aren't known to be sound are left out."}, "run_times": ["the first learned potential's quench at 0.5 K/ps in LAMMPS, 4 melts to a run, 4 runs (400 atoms): 7,289 to 7,373 s each on 4 vCPUs (AMD EPYC).", "the second learned potential's quench at 0.5 K/ps in LAMMPS, 16 melts to a run: 10,213 s on 16 vCPUs (AMD EPYC).", "the second learned potential's quench of small cells in LAMMPS, 6 cells to a run: 170 s on 8 vCPUs (AMD EPYC).", "r²SCAN-D3 relaxation of the atoms in the DFT code, 6 cells to a run: 665 s on 16 vCPUs (Intel Xeon).", "HSE06 single point, 6 cells to a run: 226 s on 16 vCPUs (Intel Xeon).", "r²SCAN-D3 single point, 6 cells to a run: 57 s on 16 vCPUs (AMD EPYC)."]}